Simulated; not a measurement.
{"formula": "CuAgGa2Po2Se2", "space_group": "C2", "property": "plasma frequency and Fermi velocity", "method": {"name": "r²SCAN+rVV10", "program": "The DFT code and BoltzTraP2 26.3.1", "known_error": "In our tests on 28 metals, its plasma frequencies missed the measured ones by 13% in the median and were mostly too high, most of all in the magnets Fe and FeSn, at 1.7 and 2.6 times the measured."}, "notes": ["The remaining notes are on the crystal's structure and ground state.", "Nearly all the compounds of Po from which the hull is built are copies of like elements' compounds, so a missing competing phase is likelier than usual.", "r²SCAN+rVV10 puts Cu's and Ag's filled d levels too high, so such a compound's gap is typically 0.6 to 1.1 eV too narrow, and can close."], "caution": "Some of these results are doubtful; see the notes after them.", "values": {"plasma_frequency_eV": null, "rms_fermi_velocity_1e5_m_per_s": null, "resistivity_times_mean_free_path_1e-16_ohm_m2": null}, "structure": {"cell": {"a": 8.44, "b": 11.849, "c": 5.914, "beta": 133.22}, "sites": [["Cu", "2a", 0, 0, 0], ["Ag", "2b", 0, 0.1883, 0.5], ["Ga", "2a", 0, 0.4751, 0], ["Ga", "2b", 0, 0.7157, 0.5], ["Po", "4c", 0.2397, 0.8529, 0.4719], ["Se", "4c", 0.2247, 0.5915, 0.9583]], "relaxed_in": "r²SCAN+rVV10", "starting_structure": "a guess, made by putting other elements into another crystal's structure, with its cell estimated from like compounds, by learned potentials and a fit to DFT's volumes"}, "ground_state": {"method": "r²SCAN+rVV10", "program": "dft", "energy_above_hull_meV_per_atom": 78, "magnetic_order": "none"}, "notes_on_the_results": {"notes": ["BoltzTraP2 interpolated the bands from 16385 irreducible k-points. The sums over the Fermi surface are at 300 K, without spin–orbit coupling. The plasma frequency is Drude's, unscreened. All electrons are taken to have one mean free path λ, which isn't calculated. Correlations that make electrons heavier are left out. The figures below failed a check, so they are only a guide, and aren't given as values.", "The plasma frequency is 0.13 eV at 18° from c, 0.11 along b and 0.10 at 18° from the normal to the bc plane, with a root mean square of 0.11. The root-mean-square velocity is 5.25 × 10⁵ m/s. On their own k-mesh, these sums have 0.000 states per eV and atom at the Fermi level.", "The resistivity times λ is 21000 × 10⁻¹⁶ Ω m² at 19° from a, 27000 along b and 36000 at 19° from the normal to the ab plane, with a harmonic mean of 26000. A product of over 999 isn't given as a value, since it is only rough, and the k-mesh's noise can make it far too low.", "With under 0.02 states per eV and atom at the Fermi level the sums are unsure, since the k-meshes may miss or misjudge such small pockets of carriers. The valence and conduction bands overlap by next to nothing, if at all, so the number of carriers depends strongly on the temperature.", "These figures aren't quite converged: between the two densest k-meshes that were used, the lowest, the middle and the highest plasma frequency differ by 0.01, 0.00 and 0.00 eV, and their root mean square by 4%.", "A plasma frequency under 0.2 eV may be mostly the k-mesh's noise."]}, "run_times": {"this_property": ["r²SCAN+rVV10 single point with band energies, 24 runs (8 atoms, 224 k-points): from 54 s (bands at 320 k-points) to 7.8 min (bands at 1,639 k-points) on 16 vCPUs (Intel Xeon), summing to 86 min.", "BoltzTraP2, band interpolation and Boltzmann transport, 4 runs (8 atoms, 4 bands): from 3 s (287 irreducible k-points) to 23 s (2,049 irreducible k-points) on 4 vCPUs (Intel Xeon), summing to 37 s.", "BoltzTraP2, band interpolation and Boltzmann transport, 2 runs (8 atoms, 4 bands): 71 s (5,578 irreducible k-points) and 15 min (16,385 irreducible k-points) on 32 vCPUs.", "Together these used 32 vCPU-hours."]}}